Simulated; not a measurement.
{"property": "structure and energy of a dislocation's core", "host": "GaN", "host_structure": "wurtzite", "dislocation": "threading edge (a-type) dislocation", "burgers_vector": "1/3⟨11-20⟩, 3.18 Å long", "line": "[0001]", "glide_plane": "{1-100}", "form": "5/7 ring (rings as seen along the line)", "series": "The threading edge (a-type) dislocation by host and by form, and the dislocations of GaN.", "cell": "A periodic cell of 340 atoms, 5.2 Å long along the line, has two straight dislocations of opposite sign. Each lies 17 Å from the nearest other, and the cell was strained to cancel its mean stress, except along the line.", "method": "Plane-wave PAW DFT, at 0 K, with no vibrations or spin–orbit coupling. Every run has a cutoff of 330 eV (the middle of its fade, and below the program's default for many elements) and Gaussian smearing of 0.01 eV. r²SCAN relaxed the structures, at its own lattice. The values in HSE06 and a dielectric-dependent r²SCAN hybrid (18.4% exact exchange, which is 1/ε∞ in r²SCAN) are single points on those. Each supercell's energy follows the DFT code's search for lower electronic states, magnetic ones included. Forces are under 0.005 eV/Å on a 1×1×2 k-mesh that is shifted by a quarter step. The final energies and bands are on Γ-centred meshes, of 1×1×8 in r²SCAN, and 1×1×4 in HSE06 and the dielectric-dependent r²SCAN hybrid.", "search": "Classical potentials, fitted to other crystals of this sort or to this one, relaxed 2296 starts from elasticity, some after heating. DFT relaxed 4 of their low or well-known forms. The learned potential PET-MAD then relaxed 320 random leaps from the lowest, and DFT relaxed 2 of its other forms. Only neutral, stoichiometric cells of this period were tried.", "definition": "Energies are for each Å of one dislocation, as the mean of the two. The excess is over the same atoms in the perfect crystal, and depends on this cell. The core's energy is that less the array's anisotropic elastic energy, such that a lone dipole of width d along x has 2 E_core + 2 K ln(d/b). So it depends on the choice of b as the core's radius. The excess volume is the cell's over the crystal's for the same atoms, at the crystal's length along the line. Forms are compared by the core's energy, with r²SCAN's elastic energies in every method.", "known_errors": "This kind of calculation missed its check against measurements. Only 4 of 11 HSE06 level depths were within a factor of 1.5 (median error 61%), and those of partials in CdTe, ZnSe and GaN, which charge each other in these cells, were 680–850% too deep. r²SCAN matched 9 of 11 imaged forms, no better than guessing, missing AlN's edge and GaN's mixed core. Two spacings in CdTe were 1% and 11% too wide. Energies and bond lengths are unchecked. For the lowest forms of 12 partials and Lomer dislocations, a cell with 1.8 times the atoms changed the core's energy by 0.005 eV/Å (2%) on average, and the array's HSE06 gap by 0.05 eV (5%). Split and metallic cores can change several times as much. In 19 random cases, twice as many leaps from another seed found a lower form twice, by up to 0.015 eV/Å (4%), and once missed the first search's, by 0.07 eV/Å (12%). In 58 tests of r²SCAN, PBEsol and RPBE on small cells, these settings gave forces within 0.5% of those at 600 eV with the default cores.", "excess_energy_eV_per_ang": {"r²SCAN": 2.301, "HSE06": 2.322, "dielectric-dependent r²SCAN hybrid": 2.411}, "agreement": "They span 0.110 eV/Å, or 5% of their mean size.", "in_r²SCAN": {"core_energy_eV_per_ang": 0.952, "elastic_energy_eV_per_ang": 1.349, "prefactor_K_eV_per_ang": 0.793, "excess_volume_ang3_per_ang": 1.7, "crystal": {"lattice_ang": {"a": 3.184, "c": 5.184}, "stiffness_GPa": {"C11": 364, "C12": 133, "C13": 95, "C33": 401, "C44": 98}}}, "forms": {"energy_over_r²SCAN's_lowest_form_eV_per_ang": {"5/7 ring (rings as seen along the line)": {"r²SCAN": 0.0, "HSE06": 0.0, "dielectric-dependent r²SCAN hybrid": 0.0}, "first core: another bonding, which relaxed from the start 'open 10 ring'; second core: 5/7 ring (rings as seen along the line)": {"r²SCAN": 0.039, "HSE06": 0.048, "dielectric-dependent r²SCAN hybrid": 0.048}, "8 ring (rings as seen along the line)": {"r²SCAN": 0.115, "HSE06": 0.137, "dielectric-dependent r²SCAN hybrid": 0.128}}, "agreement": "No method puts another form more than 0.005 eV/Å below r²SCAN's lowest.", "starts_that_gave_no_form_of_their_own": {"4 ring": "It became like the form: 8 ring (rings as seen along the line)."}}, "Kohn_Sham_levels": {"about": "In eV above the perfect crystal's valence edge, as the potential at the atoms farthest from the cores places it, and at the mesh's k-points. They include the shifts from the array's strain. Where has_gap is false, bands overlap or are partly filled. bands has up to four filled and four empty ones that reach into the gap (in a magnetic cell each is one spin's), each as its lowest and highest level, its filling, and at its end nearest mid-gap its shares within 2.3 bonds of each core (where an even spread gives 0.08).", "r²SCAN": {"crystal's_gap": 2.37, "highest_filled_level": 1.14, "lowest_empty_level": 2.21, "has_gap": true}, "HSE06": {"crystal's_gap": 3.21, "highest_filled_level": 1.33, "lowest_empty_level": 3.02, "has_gap": true, "bands": [[-0.14, 0.24, 1.0, 0.2, 0.2], [-0.14, 0.39, 1.0, 0.1, 0.1], [0.82, 1.33, 1.0, 0.0, 0.95], [0.85, 1.33, 1.0, 0.95, 0.0], [3.02, 5.0, 0.0, 0.09, 0.09]]}, "dielectric-dependent r²SCAN hybrid": {"crystal's_gap": 3.7, "highest_filled_level": 1.3, "lowest_empty_level": 3.5, "has_gap": true}}, "structure_in_r²SCAN": {"about": "z is along the line, and y normal to {1-100}. The atoms nearest to a core are given as element, x, y and z in Å from its middle, and Löwdin charge in e (less the cell's mean). Atoms count as bonded within 1.2 times the crystal's bond, and like ones that share no unlike neighbour within 1.22 times their covalent radii's sum and 1.4 bonds (1.5 if both lack a neighbour).", "cell_ang": [[27.11, 0.0, 0.0], [1.51, 27.65, 0.0], [0.0, 0.0, 5.18]], "one of the two cores": {"period_ang": 5.18, "in_5.18_ang_of_line": {"rings_of_3_4_5_or_7_atoms": {"4": 1, "5": 2, "7": 2}, "atoms_without_their_four_usual_neighbours": {"Ga bonded to 1 Ga and 3 N": 2, "N bonded to 3 Ga and 1 N": 2}}, "shortest_and_longest_bonds_ang": {"Ga–N": [1.87, 2.1], "Ga–Ga": [2.23, 2.23], "N–N": [1.57, 1.57]}, "least_and_greatest_bond_angle_deg": [81, 135], "least_and_greatest_Voronoi_volume_percent_over_the_crystal's": [-8.0, 18.4], "atoms": ["N -0.72 -0.10 4.54 -0.53", "N 0.84 -0.09 4.54 -0.53", "Ga -1.05 -0.02 2.50 0.51", "Ga 1.17 0.00 2.49 0.51", "Ga -1.32 -1.86 5.18 0.84", "N -1.40 -1.84 1.91 -0.85", "Ga 1.45 -1.84 5.18 0.84", "N 1.52 -1.83 1.91 -0.85", "Ga -2.12 1.16 0.00 0.83", "Ga 2.24 1.18 0.00 0.83", "N -2.38 1.20 1.93 -0.83", "N 2.50 1.22 1.93 -0.83", "Ga 0.07 -2.86 2.58 0.86", "N 0.07 -2.94 4.49 -0.86", "N -1.76 2.98 4.56 -0.81", "Ga -1.81 2.96 2.59 0.84", "N 1.89 3.00 4.56 -0.82", "Ga 1.94 2.98 2.59 0.84", "N 0.06 3.68 1.98 -0.80"]}}, "run_times": ["r²SCAN relaxations of a clean dipole's atoms and cell, in the DFT code, 4 runs (340 atoms): 602 to 634 s each on 16 vCPUs (AMD EPYC).", "r²SCAN single point of a clean dipole, with a search for lower electronic states, in the DFT code (340 atoms): 27 s on one H100.", "HSE06 single point of a clean dipole, with a search for lower electronic states, in the DFT code (340 atoms): 44 s on one H100.", "dielectric-dependent r²SCAN hybrid single point of a clean dipole, with a search for lower electronic states, in the DFT code (340 atoms): 59 s on one H100.", "a search for other forms of the cores, with the learned potential PET-MAD, 2 runs (340 atoms): 275 to 479 s each on 16 vCPUs (AMD EPYC, Intel Xeon).", "r²SCAN single point of the perfect supercell, with a search for lower electronic states, in the DFT code (360 atoms): 24 s on one H100.", "HSE06 single point of the perfect supercell, with a search for lower electronic states, in the DFT code (360 atoms): 38 s on one H100.", "dielectric-dependent r²SCAN hybrid single point of the perfect supercell, with a search for lower electronic states, in the DFT code (360 atoms): 66 s on one H100."]}